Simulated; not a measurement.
{"formula": "Zr4C2Te", "space_group": "R-3m", "property": "plasma frequency and Fermi velocity", "method": {"name": "r²SCAN", "program": "The DFT code and BoltzTraP2 26.3.1", "known_error": "In our tests on 28 metals, its plasma frequencies missed the measured ones by 13% in the median and were mostly too high, most of all in the magnets Fe and FeSn, at 1.7 and 2.6 times the measured."}, "notes": ["BoltzTraP2 interpolated the bands from 198 irreducible k-points. The sums over the Fermi surface are at 300 K, without spin–orbit coupling. The plasma frequency is Drude's, unscreened. All electrons are taken to have one mean free path λ, which isn't calculated. Correlations that make electrons heavier are left out.", "These are the figures of the magnetic order that is given, and can change much with that order."], "caution": "The crystal's structure or ground state is in some doubt; see the notes after the results.", "values": {"plasma_frequency_eV": 2.53, "rms_fermi_velocity_1e5_m_per_s": 3.58, "resistivity_times_mean_free_path_1e-16_ohm_m2": 30.2, "lowest_plasma_frequency_eV": 1.26, "highest_plasma_frequency_eV": 2.97, "resistivity_times_mean_free_path_along_best_axis_1e-16_ohm_m2": 22.9, "resistivity_times_mean_free_path_along_worst_axis_1e-16_ohm_m2": 83.3, "spin_polarisation_of_current_percent": 27}, "structure": {"cell": {"a": 3.464, "c": 36.342}, "sites": [["Zr", "6c", 0, 0, 0.1277], ["Zr", "6c", 0, 0, 0.2724], ["C", "6c", 0, 0, 0.4263], ["Te", "3a", 0, 0, 0]], "relaxed_in": "r²SCAN", "starting_structure": "a guess, made by putting other elements into a known structure and scaling its cell"}, "ground_state": {"method": "r²SCAN", "program": "dft", "energy_above_hull_meV_per_atom": 104, "magnetic_order": "ferromagnetic", "kind_of_order_is_decided_in_this_method": false}, "notes_on_the_results": {"notes": ["The plasma frequency is 2.97 eV in the ab plane and 1.26 along c, with a root mean square of 2.53.", "The resistivity times λ is 22.9 × 10⁻¹⁶ Ω m² in the ab plane and 83.3 along c, with a harmonic mean of 30.2.", "The mean plasma frequency is 2.02 eV for the majority spin and 1.53 eV for the minority spin, which add in squares. In these sums the two spins have 0.28 and 0.06 states per eV and atom, with root-mean-square velocities of 3.15 and 5.14 × 10⁵ m/s. With one relaxation time, the current's spin polarisation is 27%, in favour of the majority spin.", "The remaining notes are on the crystal's structure and ground state.", "The magnetic order is undecided, since a rougher run with opposed spins, which are slight within the atomic spheres, ended near or below parallel spins and wasn't followed up. DFT often gives a metal weak moments that the real one lacks, so this one's may not be real."]}, "run_times": {"this_property": ["r²SCAN single point with band energies, 3 runs (7 atoms, 784 k-points, spin-polarised): from 14 s (bands at 72 k-points) to 20 s (bands at 320 k-points) on 16 vCPUs (AMD EPYC), summing to 50 s.", "BoltzTraP2, band interpolation and Boltzmann transport, 2 runs (7 atoms, 12 bands): 7 s (198 irreducible k-points) and 8 s (72 irreducible k-points) on 4 vCPUs (AMD EPYC).", "Together these used 14 vCPU-minutes."]}}